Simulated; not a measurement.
{"material": "F-43m ZnSe(110) on Fd-3m La₂Zr₂O₇(110)", "family": "junctions of semiconductors and insulators", "design": {"substrate": "La2Zr2O7", "film": "ZnSe", "fit": 1}, "method": "One abrupt interface between two stoichiometric slabs in vacuum, at 0 K, with the film strained to the substrate. Indices are on the axes of each space group's standard setting. Each crystal was relaxed beforehand in r²SCAN+rVV10 in VASP. The learned potential PET-MAD ranked its faces and endings, and with D3 chose the arrangement, and but for magnetic metals and some other magnets set the film's thinning and inner displacements and each slab's far face, which DFT holds as they are. r²SCAN+rVV10 in our DFT code (PAW, 480 eV, dipole correction) relaxed up to 6 Å on each side of the interface, and the same atoms of each slab alone, for up to three pairs of endings. The values are those of the pair with the highest work of separation less the cost of its two cuts, which is the potential's less what the bare slabs gain in DFT. Band edges are those of the unstrained bulk crystals in HSE06, plus any spin–orbit shift from r²SCAN in VASP, lined up by the atoms' potentials in each slab's middle, and followed to the interface along any field there.", "check_against_measurements": {"summary": "The valence offsets were compared with published measurements on 103 pairs, whatever face was measured, and the conduction offsets on 40, many of them derived from measured gaps. They were 0.91 and 0.93 eV off (root mean square). Half of the valence offsets were within 0.38 eV, but 19 missed by over 1 eV, and the worst by 3.9 eV. Sorted afterwards, those with a face that is said to be made neutral by a partly filled plane, or with a warning of a field, did no better than predicting no change, and those with a gap of over 6 eV were about 1.2 eV off. The work and the dipole are unchecked. About a fifth of the library was added after this comparison: most of its magnets, ordered alloys and semimetals, every crystal of over 24 atoms, and those with Pr, Nd or a noble gas.", "properties": {"valence offset": {"bar": "missed, with a mean error in a change of 0.92 eV, against a bar of 0.35 and 1.76 for predicting no change", "least_change_taken_as_resolved": "0.95 eV"}, "conduction offset": {"bar": "missed, with a mean error in a change of 0.70 eV, against a bar of 0.35 and 1.42 for predicting no change", "least_change_taken_as_resolved": "0.95 eV"}}}, "known_limit": "Our DFT code often warns that a k-mesh, which is shifted off Γ, lacks the crystal's symmetry. For 107 bulk crystals with that warning, the HSE06 gaps were within 0.1 eV of VASP's. Its effect on the slabs is untested.", "warnings": ["Nothing tests how far the two crystals would react in time, or whether this interface could be grown. Other faces, endings or oxygen contents can give very different values."], "caution": "Some of these results are doubtful; see the notes after them.", "substrate": {"formula": "La2Zr2O7", "space_group": "Fd-3m", "lattice_lengths_A": [10.784, 10.784, 10.784], "face": "(110)", "cells_in_the_ending": 1, "outer_planes_before_relaxing": "O₂, LaZr at 0.3 Å, O₂ at 0.7 Å, La₂Zr₂O₆ at 2.2 Å (the cut goes through a plane of O₄, and leaves it partly filled, with O₂)", "on_the_relaxed_bare_face": "each element's outermost atom lies at a depth of 0.0 Å for O, 0.2 Å for La and 0.3 Å for Zr", "hse06_gap_eV": 5.55, "r2scan_rvv10_gap_without_spin_orbit_coupling_eV": 4.49, "spin_orbit_coupling_included": true, "bare_ionisation_energy_eV": 6.64, "bare_electron_affinity_eV": 1.1}, "film": {"formula": "ZnSe", "space_group": "F-43m", "lattice_lengths_A": [5.645, 5.645, 5.645], "face": "(110)", "cells_in_the_ending": 1, "outer_planes_before_relaxing": "ZnSe, ZnSe at 2.0 Å", "on_the_relaxed_bare_face": "each element's outermost atom lies at a depth of 0.0 Å for Se and 0.7 Å for Zn", "note": "The lattice lengths are the unstrained crystal's, and the bare levels the strained film's.", "hse06_gap_eV": 2.34, "r2scan_rvv10_gap_without_spin_orbit_coupling_eV": 1.87, "spin_orbit_coupling_included": true, "bare_ionisation_energy_eV": 6.14, "bare_electron_affinity_eV": 3.8}, "fit": "4 cells of ZnSe(110) on 1 of La₂Zr₂O₇(110), with [1-10] along [1-10], in 82.2 Å² and 190 atoms; the film is strained by −4.5% and −4.5% in the plane and +3.7% along its normal", "values": {"valence_offset_eV": 2.09, "conduction_offset_eV": -1.12, "work_of_separation_J_per_m2": 0.71, "shortest_distance_across_A": 1.96, "interface_dipole_eV": 1.59, "alignment": "straddling (type I), with the lower conduction edge in ZnSe and the higher valence edge in ZnSe"}, "standard_errors": {}, "definitions": {"valence_offset_eV": "The film's valence edge less the substrate's.", "conduction_offset_eV": "The film's conduction edge less the substrate's.", "work_of_separation_J_per_m2": "The energy to part the interface into two relaxed slabs, with the film still strained.", "shortest_distance_across_A": "The shortest distance between an atom of the substrate and one of the film.", "interface_dipole_eV": "How far joining raises the film's levels against the substrate's, from where a common vacuum level puts them."}, "search": ["the learned potential PET-MAD, with D3's dispersion, relaxed 32 placings, and has a work of separation of 0.71 J/m² for this one", "La₂Zr₂O₇ ends, before relaxing and in one cell of its face, in O₂, LaZr at 0.3 Å, O₂ at 0.7 Å, La₂Zr₂O₆ at 2.2 Å (the cut goes through a plane of O₄, and leaves it partly filled, with O₂)", "ZnSe ends, before relaxing and in one cell of its face, in ZnSe, ZnSe at 2.0 Å"], "other_endings": [], "bonding": "shortest distance across 1.96 Å (Zn–O, the film's atom first); contacts within 1.17 times their covalent radii and 0.7 Å of both atoms' shortest: Zn–O 2.4 per nm² at 1.96 Å, Se–La 1.2 per nm² at 3.01 Å, Se–Zr 1.2 per nm² at 3.03 Å", "structure": {"cell_A": [[7.625, 0.0, 0.0], [0.0, 10.784, 0.0], [0.0, 0.0, 53.76]], "symbols": "O O La Zr O O La La Zr Zr O O O O O O O O O O La La Zr Zr O O O O La La Zr Zr O O O O O O O O O O La La Zr Zr O O O O La La Zr Zr O O O O O O O O O O La La Zr Zr O O O O La La Zr Zr O O O O O O O O O O La La Zr Zr O O O O La La Zr Zr O O O O O O O O La Zr O O Zn Se Zn Se Zn Se Zn Se Zn Se Zn Se Zn Se Zn Se Zn Se Zn Se Zn Se Zn Se Zn Se Zn Se Zn Se Zn Se Zn Se Zn Se Zn Se Zn Se Zn Se Zn Se Zn Se Zn Se Zn Se Zn Se Zn Se Zn Se Zn Se Zn Se Zn Se Zn Se Zn Se Zn Se Zn Se Zn Se Zn Se Zn Se Zn Se Zn Se", "substrate_atoms": 110, "positions_from_the_learned_potential_A": [[5.93, 8.13, 6.79], [1.7, 8.14, 6.78], [3.81, 9.62, 7.01], [7.62, 9.26, 7.11], [1.49, 0.01, 7.34], [6.13, 0.01, 7.34], [1.93, 6.74, 8.79], [5.7, 6.74, 8.78], [1.81, 1.2, 8.95], [5.82, 1.2, 8.95], [3.81, 8.34, 8.82], [0.0, 5.55, 8.94], [0.0, 2.13, 8.88], [3.81, 0.68, 8.66], [0.0, 8.57, 8.94], [3.81, 5.23, 8.87], [1.6, 10.75, 10.48], [2.25, 2.71, 10.33], [5.37, 2.71, 10.33], [6.03, 10.75, 10.48], [7.62, 4.05, 10.63], [3.81, 9.31, 10.87], [7.62, 9.36, 10.86], [3.81, 4.12, 10.64], [6.03, 8.11, 11.11], [5.38, 5.39, 11.14], [2.24, 5.39, 11.14], [1.6, 8.11, 11.12], [5.72, 1.35, 12.68], [1.91, 1.35, 12.68], [5.72, 6.74, 12.68], [1.91, 6.74, 12.68], [0.0, 2.7, 12.68], [3.81, 0.0, 12.68], [3.81, 7.63, 12.68], [0.0, 5.85, 12.68], [3.81, 3.16, 12.68], [0.0, 10.32, 12.68], [5.39, 5.39, 14.25], [6.05, 8.09, 14.25], [1.58, 8.09, 14.25], [2.23, 5.39, 14.25], [3.81, 9.44, 14.58], [0.0, 4.04, 14.58], [3.81, 4.04, 14.58], [0.0, 9.44, 14.58], [2.23, 2.7, 14.91], [1.58, 0.0, 14.91], [6.05, 0.0, 14.91], [5.39, 2.7, 14.91], [1.91, 6.74, 16.49], [5.72, 6.74, 16.49], [1.91, 1.35, 16.49], [5.72, 1.35, 16.49], [3.81, 8.09, 16.49], [0.0, 5.39, 16.49], [0.0, 2.23, 16.49], [3.81, 0.46, 16.49], [0.0, 8.55, 16.49], [3.81, 4.93, 16.49], [1.58, 0.0, 18.07], [2.23, 2.7, 18.07], [5.39, 2.7, 18.07], [6.05, 0.0, 18.07], [0.0, 4.04, 18.39], [3.81, 9.44, 18.39], [0.0, 9.44, 18.39], [3.81, 4.04, 18.39], [6.05, 8.09, 18.72], [5.39, 5.39, 18.72], [2.23, 5.39, 18.72], [1.58, 8.09, 18.72], [5.72, 1.35, 20.3], [1.91, 1.35, 20.3], [5.72, 6.74, 20.3], [1.91, 6.74, 20.3], [0.0, 2.7, 20.3], [3.81, 0.0, 20.3], [3.81, 7.63, 20.3], [0.0, 5.85, 20.3], [3.81, 3.16, 20.3], [0.0, 10.32, 20.3], [5.38, 5.42, 21.85], [6.04, 8.12, 21.85], [1.58, 8.12, 21.85], [2.25, 5.42, 21.86], [3.81, 9.27, 22.1], [7.62, 4.1, 22.3], [3.81, 4.13, 22.3], [7.63, 9.36, 22.16], [2.22, 2.75, 22.56], [1.63, 10.77, 22.48], [6.0, 10.77, 22.48], [5.4, 2.75, 22.56], [1.95, 6.66, 24.29], [5.67, 6.66, 24.31], [1.82, 1.27, 23.96], [5.81, 1.27, 23.97], [3.82, 8.23, 24.15], [0.0, 5.55, 24.04], [7.62, 2.19, 24.11], [3.81, 0.92, 24.37], [7.62, 8.55, 24.1], [3.81, 5.17, 24.1], [1.53, 10.73, 25.46], [6.09, 10.72, 25.46], [3.81, 9.73, 25.94], [7.62, 9.39, 25.9], [5.94, 8.21, 26.36], [1.69, 8.21, 26.36], [7.62, 4.38, 46.29], [1.9, 3.21, 46.98], [5.71, 7.52, 44.81], [7.62, 6.07, 44.64], [7.62, 4.77, 42.59], [5.71, 3.33, 42.66], [5.71, 7.49, 40.56], [7.62, 6.06, 40.56], [7.62, 4.79, 38.49], [5.71, 3.36, 38.49], [5.71, 7.49, 36.42], [7.62, 6.06, 36.42], [7.62, 4.79, 34.35], [5.71, 3.36, 34.35], [5.69, 7.52, 32.25], [7.62, 6.12, 32.31], [7.62, 4.95, 30.19], [5.71, 3.51, 30.44], [5.8, 7.15, 28.02], [7.62, 5.6, 27.92], [7.62, 9.77, 46.29], [1.9, 8.6, 46.98], [5.71, 2.13, 44.81], [7.62, 0.67, 44.64], [7.62, 10.16, 42.59], [5.71, 8.72, 42.66], [5.71, 2.1, 40.56], [7.62, 0.66, 40.56], [7.62, 10.19, 38.49], [5.71, 8.75, 38.49], [5.71, 2.1, 36.42], [7.62, 0.66, 36.42], [7.62, 10.19, 34.35], [5.71, 8.75, 34.35], [5.7, 2.04, 32.36], [7.62, 0.62, 32.26], [7.62, 10.04, 30.25], [5.72, 8.61, 30.07], [5.8, 1.87, 28.82], [7.62, 0.59, 28.17], [3.8, 4.38, 46.29], [5.71, 3.21, 46.98], [1.9, 7.52, 44.81], [3.81, 6.07, 44.64], [3.81, 4.77, 42.59], [1.9, 3.33, 42.66], [1.9, 7.49, 40.56], [3.81, 6.06, 40.56], [3.81, 4.79, 38.49], [1.9, 3.36, 38.49], [1.9, 7.49, 36.42], [3.81, 6.06, 36.42], [3.81, 4.79, 34.35], [1.9, 3.36, 34.35], [1.92, 7.52, 32.25], [3.81, 6.07, 32.26], [3.81, 4.96, 30.04], [1.91, 3.51, 30.43], [1.83, 7.16, 28.01], [3.81, 5.8, 27.79], [3.8, 9.77, 46.29], [5.71, 8.6, 46.98], [1.9, 2.13, 44.81], [3.81, 0.67, 44.64], [3.81, 10.16, 42.59], [1.9, 8.72, 42.66], [1.9, 2.1, 40.56], [3.81, 0.66, 40.56], [3.81, 10.19, 38.49], [1.9, 8.75, 38.49], [1.9, 2.1, 36.42], [3.81, 0.66, 36.42], [3.81, 10.19, 34.35], [1.9, 8.75, 34.35], [1.92, 2.04, 32.36], [3.81, 0.59, 32.25], [3.81, 10.05, 30.2], [1.9, 8.61, 30.06], [1.81, 1.87, 28.82], [3.81, 0.81, 28.26]], "relaxed_positions_A": [[5.93, 8.13, 6.79], [1.7, 8.14, 6.78], [3.81, 9.62, 7.01], [7.62, 9.26, 7.11], [1.49, 0.01, 7.34], [6.13, 0.01, 7.34], [1.93, 6.74, 8.79], [5.7, 6.74, 8.78], [1.81, 1.2, 8.95], [5.82, 1.2, 8.95], [3.81, 8.34, 8.82], [0.0, 5.55, 8.94], [0.0, 2.13, 8.88], [3.81, 0.68, 8.66], [0.0, 8.57, 8.94], [3.81, 5.23, 8.87], [1.6, 10.75, 10.48], [2.25, 2.71, 10.33], [5.37, 2.71, 10.33], [6.03, 10.75, 10.48], [7.62, 4.05, 10.63], [3.81, 9.31, 10.87], [7.62, 9.36, 10.86], [3.81, 4.12, 10.64], [6.03, 8.11, 11.11], [5.38, 5.39, 11.14], [2.24, 5.39, 11.14], [1.6, 8.11, 11.12], [5.72, 1.35, 12.68], [1.91, 1.35, 12.68], [5.72, 6.74, 12.68], [1.91, 6.74, 12.68], [0.0, 2.7, 12.68], [3.81, 0.0, 12.68], [3.81, 7.63, 12.68], [0.0, 5.85, 12.68], [3.81, 3.16, 12.68], [0.0, 10.32, 12.68], [5.39, 5.39, 14.25], [6.05, 8.09, 14.25], [1.58, 8.09, 14.25], [2.23, 5.39, 14.25], [3.81, 9.44, 14.58], [0.0, 4.04, 14.58], [3.81, 4.04, 14.58], [0.0, 9.44, 14.58], [2.23, 2.7, 14.91], [1.58, 0.0, 14.91], [6.05, 0.0, 14.91], [5.39, 2.7, 14.91], [1.91, 6.74, 16.49], [5.72, 6.74, 16.49], [1.91, 1.35, 16.49], [5.72, 1.35, 16.49], [3.81, 8.09, 16.49], [0.0, 5.39, 16.49], [0.0, 2.23, 16.49], [3.81, 0.46, 16.49], [0.0, 8.55, 16.49], [3.81, 4.93, 16.49], [1.58, 0.0, 18.07], [2.23, 2.7, 18.07], [5.39, 2.7, 18.07], [6.05, 0.0, 18.07], [0.0, 4.04, 18.39], [3.81, 9.44, 18.39], [0.0, 9.44, 18.39], [3.81, 4.04, 18.39], [6.05, 8.09, 18.72], [5.39, 5.39, 18.72], [2.23, 5.39, 18.72], [1.58, 8.09, 18.72], [5.72, 1.35, 20.3], [1.91, 1.35, 20.3], [5.72, 6.74, 20.3], [1.91, 6.74, 20.3], [0.0, 2.7, 20.3], [3.81, 0.0, 20.3], [3.81, 7.63, 20.3], [0.0, 5.85, 20.3], [3.81, 3.16, 20.3], [0.0, 10.32, 20.3], [5.38, 5.41, 21.86], [6.04, 8.1, 21.88], [1.58, 8.1, 21.88], [2.24, 5.41, 21.86], [3.81, 9.3, 22.12], [7.62, 4.07, 22.3], [3.81, 4.11, 22.31], [7.63, 9.36, 22.16], [2.23, 2.73, 22.57], [1.62, 10.76, 22.48], [6.01, 10.76, 22.48], [5.4, 2.73, 22.57], [1.94, 6.68, 24.22], [5.68, 6.68, 24.22], [1.82, 1.26, 23.98], [5.81, 1.26, 23.98], [3.81, 8.24, 24.15], [-0.0, 5.54, 24.04], [7.62, 2.17, 24.1], [3.81, 0.81, 24.32], [7.62, 8.55, 24.11], [3.81, 5.17, 24.09], [1.52, 10.72, 25.48], [6.1, 10.72, 25.48], [3.81, 9.69, 25.96], [7.62, 9.37, 25.92], [5.93, 8.19, 26.38], [1.7, 8.19, 26.38], [7.62, 4.36, 46.37], [1.9, 3.19, 47.05], [5.72, 7.5, 44.89], [7.62, 6.05, 44.72], [7.62, 4.76, 42.67], [5.72, 3.31, 42.74], [5.72, 7.47, 40.64], [7.62, 6.04, 40.64], [7.62, 4.78, 38.57], [5.72, 3.34, 38.57], [5.72, 7.47, 36.5], [7.62, 6.04, 36.5], [7.62, 4.78, 34.43], [5.72, 3.34, 34.43], [5.7, 7.52, 32.32], [7.62, 6.1, 32.39], [7.62, 4.95, 30.25], [5.71, 3.49, 30.51], [5.79, 7.13, 28.02], [7.62, 5.6, 27.98], [7.62, 9.75, 46.37], [1.9, 8.58, 47.05], [5.72, 2.11, 44.89], [7.62, 0.66, 44.72], [7.62, 10.15, 42.67], [5.72, 8.71, 42.74], [5.72, 2.08, 40.64], [7.62, 0.65, 40.64], [7.62, 10.17, 38.57], [5.72, 8.73, 38.57], [5.72, 2.08, 36.5], [7.62, 0.65, 36.5], [7.62, 10.17, 34.43], [5.72, 8.73, 34.43], [5.71, 2.02, 32.43], [7.62, 0.58, 32.32], [7.62, 10.03, 30.28], [5.72, 8.59, 30.12], [5.81, 1.86, 28.88], [7.62, 0.57, 28.21], [3.81, 4.36, 46.37], [5.71, 3.19, 47.05], [1.9, 7.5, 44.89], [3.81, 6.05, 44.72], [3.81, 4.76, 42.67], [1.9, 3.31, 42.74], [1.9, 7.47, 40.64], [3.81, 6.04, 40.64], [3.81, 4.78, 38.57], [1.9, 3.34, 38.57], [1.9, 7.47, 36.5], [3.81, 6.04, 36.5], [3.81, 4.78, 34.43], [1.9, 3.34, 34.43], [1.92, 7.52, 32.32], [3.81, 6.05, 32.34], [3.81, 4.95, 30.13], [1.91, 3.49, 30.51], [1.83, 7.13, 28.02], [3.81, 5.77, 27.89], [3.81, 9.75, 46.37], [5.71, 8.58, 47.05], [1.9, 2.11, 44.89], [3.81, 0.66, 44.72], [3.81, 10.15, 42.67], [1.9, 8.71, 42.74], [1.9, 2.08, 40.64], [3.81, 0.65, 40.64], [3.81, 10.17, 38.57], [1.9, 8.73, 38.57], [1.9, 2.08, 36.5], [3.81, 0.65, 36.5], [3.81, 10.17, 34.43], [1.9, 8.73, 34.43], [1.92, 2.02, 32.43], [3.81, 0.56, 32.32], [3.81, 10.04, 30.25], [1.91, 8.59, 30.12], [1.81, 1.86, 28.88], [3.81, 0.79, 28.3]], "largest_force_eV_per_A": 0.048}, "notes_on_the_results": {"warnings": ["La₂Zr₂O₇'s bare levels, and so the dipole, are those of its partly filled plane, and may be far from a real surface's. So may the line-up, where the crystals hardly bond."]}, "run_times": ["structure search with the learned potential PET-MAD and D3 (190 atoms): 656 s on 16 vCPUs (AMD EPYC).", "r²SCAN+rVV10 potentials and edges of a bulk crystal in our DFT code, 2 runs (2 to 22 atoms): 5 to 9 s each on 16 vCPUs (AMD EPYC, Intel Xeon).", "HSE06 band edges of a bulk crystal in our DFT code (22 atoms): 13 s on 60 vCPUs (AMD EPYC).", "HSE06 band edges of a bulk crystal in our DFT code (2 atoms): 6 s on 16 vCPUs (AMD EPYC).", "r²SCAN+rVV10 relaxation of a slab in our DFT code, 3 runs (80 to 190 atoms): 36 to 2,215 s each on 16 vCPUs (AMD EPYC, Intel Xeon).", "r²SCAN+rVV10 single point of a slab in our DFT code, 3 runs (80 to 190 atoms): 65 to 452 s each on 16 vCPUs (AMD EPYC, Intel Xeon)."]}